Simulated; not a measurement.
{"formula": "FrSc5Te8", "space_group": "C2/m", "property": "orbital make-up of the electronic states", "method": {"name": "r²SCAN+rVV10, with Löwdin's projections of the states", "program": "our DFT code", "known_error": "In our tests on 61 crystals, our DFT code and VASP agreed within 0.05 eV on a centre and 1 point on a share nine times in ten, but another choice of orbitals often changes a share by 10 to 60% of itself, and typically moves a centre by 0.1 eV, or by 0.3 for an early metal's d and 0.7 for a metal's p."}, "notes": ["Our DFT code projects the states on free atoms' orbitals, made orthogonal by Löwdin's method, and our own script averages over energy, so counts and shares are approximate.", "A shell's centre is the mean energy of the middle 80% of its filled states, over all its element's atoms, and its marks are the means around their 10% and 90% points. Its count includes its share of the bonds, so a formally empty shell has one too.", "Energies are from the valence-band top, and states are counted down to −17 eV. A shell may have gaps between its marks, so its centre is a mean and needn't be a level. Weight in a distant band can pull a mark far out, and the centre too.", "The shares of the highest filled and the lowest empty state are means over any states that are degenerate with them. Those within 0.3 eV can differ, since a flatter band nearby can outweigh that state.", "The rest of the states lies in shells that aren't named, such as most elements' outer s, or in no orbital, as between the atoms. Most metals' empty p shells aren't projected on, so their neighbours' counts and shares take in part of that weight.", "The d shell of Sc is wide enough to take in part of the neighbours' states, so its weight in the filled states can be too high.", "These states are calculated without spin–orbit coupling, which would split Te 5p.", "The remaining notes are on the crystal's structure and ground state.", "Nearly all the compounds of Fr from which the hull is built are copies of like elements' compounds, so a missing competing phase is likelier than usual.", "Without spin–orbit coupling, a narrow gap in r²SCAN+rVV10 of a compound of Sb, Te, Hg or Tl can be too wide as well as too narrow.", "With spin–orbit coupling a gap in r²SCAN+rVV10 is usually too narrow, so it needn't be nearer the real one than the gap without."], "structure": {"cell": {"a": 21.395, "b": 4.156, "c": 10.334, "beta": 103.9}, "sites": [["Fr", "2a", 0, 0, 0], ["Sc", "2d", 0, 0.5, 0.5], ["Sc", "4i", 0.1572, 0, 0.4813], ["Sc", "4i", 0.205, 0, 0.8446], ["Te", "4i", 0.0746, 0, 0.6663], ["Te", "4i", 0.2614, 0, 0.3394], ["Te", "4i", 0.3348, 0, 0.0015], ["Te", "4i", 0.4129, 0, 0.6786]], "relaxed_in": "r²SCAN+rVV10", "starting_structure": "a guess, made by putting other elements into another crystal's structure, with its cell estimated from like compounds, by learned potentials and a fit to DFT's volumes"}, "values": {"filled_shells": {"Sc 3d": {"electrons_per_atom": 1.7, "centre_eV": -2.34, "lower_mark_eV": null, "upper_mark_eV": -1.2}, "Te 5s": {"electrons_per_atom": 1.8, "centre_eV": -10.83, "lower_mark_eV": -11.4, "upper_mark_eV": -9.6}, "Te 5p": {"electrons_per_atom": 4.7, "centre_eV": -2.39, "lower_mark_eV": -4.0, "upper_mark_eV": -1.1}}, "shares_within_0.3_eV_of_the_valence_band_top_percent": {"Te 5p": 90, "Sc 3d": 8, "the rest": 2}, "shares_within_0.3_eV_of_the_conduction_band_bottom_percent": {"Sc 3d": 85, "Te 5p": 7, "the rest": 7}, "shares_of_the_highest_filled_state_percent": {"Te 5p": 97, "Sc 3d": 1, "the rest": 2}, "shares_of_the_lowest_empty_state_percent": {"Sc 3d": 88, "Te 5p": 4, "the rest": 8}}, "ground_state": {"method": "r²SCAN+rVV10", "program": "our DFT code", "energy_above_hull_meV_per_atom": 0, "magnetic_order": "none"}, "notes_on_the_results": {"notes": ["Part of Sc 3d lies far down, among the s bands, which pull its lower mark down to −6.9 eV, so that isn't given as a value."]}, "run_times": {"this_property": ["Our DFT code, r²SCAN+rVV10 single point with density of states (14 atoms, 147 k-points, 1,176-point k-mesh for the density of states): 3.5 min on 16 vCPUs (Intel Xeon)."]}}